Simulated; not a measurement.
{"property": "binding of a point defect to a dislocation", "host": "Al", "host_structure": "fcc", "dislocation": "1/2⟨110⟩ edge dislocation", "burgers_vector": "1/2⟨110⟩, 2.84 Å long", "line": "⟨112⟩", "glide_plane": "{111}", "defect": "interstitial N", "series": ["Interstitials at the 1/2⟨110⟩ edge dislocation in Al, by defect", "Interstitial N at the dislocations of Al, by dislocation", "Interstitial N at the 1/2⟨110⟩ edge dislocation in fcc elements, by host"], "definition": "The defect's energy in the perfect crystal less that at its best place found at the core, each over the same cell without it, so that a positive value means attraction. The defect is defined by the atoms added and removed, and may take any shape.", "cell": "A periodic cell of 744 atoms, 9.8 Å long along the line, has two straight dislocations of opposite sign. Each lies 25 Å from the nearest other, and the cell was strained to cancel its mean normal stresses across the line, which leaves shear stresses of up to 0.4 GPa. Like dislocations repeat every 44 Å on a glide plane, which makes a split or spread core narrower than a lone one. One dislocation takes the defect.", "method": "Plane-wave PAW DFT in our DFT code, at 0 K, with no vibrations or spin–orbit coupling. Every run has a cutoff of 330 eV (the middle of its fade, and below the program's default for many elements) and Gaussian smearing of 0.25 eV. PBEsol relaxed the structures, at its own lattice. The values in r²SCAN and RPBE are single points on those, scaled to each one's own volume. Each supercell's energy follows our DFT code's search for lower electronic states, magnetic ones included. The reference is a perfect supercell of 288 atoms with the same length along the line. Forces are under 0.02 eV/Å, with the atoms over 11 Å across the line from the defect held, on a 1×1×2 k-mesh that is shifted by a quarter step. Half-shifted meshes of 2×2×7 and 3×3×7 in the two cells, run from the same moments with no new search, change PBEsol's binding by -0.04 eV, which is added to each method's value. They also decide between places within 0.08 eV.", "search": "At the core the learned potential PET-MAD made 72 relaxations, from unlike hollows and other places and from random leaps. DFT relaxed 4 structures: the lowest of those. The perfect crystal was searched likewise, with 1 in DFT.", "known_errors": "This kind of calculation narrowly missed its check against measurements. r²SCAN gave 9 of 13 bindings within a factor of 1.5 (median error 18%), while H in Al, N in Fe, O in Ta and Ag in Al were 36 to 70% too weak. Differences between like cases had 13 of 16 signs right, but a median error of 53%, where 50% was allowed. That covers only the hosts Al, Fe, Ni, Cu, Ag, Ta and W. In a test with embedded-atom potentials, this cell bound a vacancy 16% more strongly in Al and 26% more strongly in Cu than a cell over twice as wide. In 5 DFT repeats, a line at least half as long again changed the binding by 0.015 eV (3%) on average. In 11 random cases, a search twice as wide and from another seed changed none by over 0.03 eV (3%). On nine bindings in Al, Cu, Mo and W, eight of them in smaller cells, r²SCAN in VASP differed by 0.012 eV (2%) on average, and by at most 0.035 eV (9%). On 27 in Al, Nb and Ta it differed by 0.029 eV (4%) on average, and most for Fe, whose moments differed too: by 0.12 eV (14%) in Ta, and by 0.23 eV in Nb, where our DFT code found no binding. In 58 tests of r²SCAN, PBEsol and RPBE on small cells, these settings gave forces within 0.5% of those at 600 eV with the default cores.", "binding_energy_eV": {"PBEsol": 0.34, "r²SCAN": 0.47, "RPBE": 0.32}, "agreement": "All find attraction. They span 0.15 eV, or 40% of their mean size.", "by_place": {"about": "PBEsol's binding at each unlike place that it relaxed, on the relaxations' mesh, plus the finer meshes' change of the best place's binding. So the other rows can be 0.1 eV off.", "columns": ["x from the core's middle (Å)", "y", "the clean site's volume (% over the crystal's)", "nearest atoms", "binding (eV)"], "rows": [[2.2, 1.7, 5.7, "4 Al at 1.89–1.92 Å", 0.34], [2.1, 1.4, 5.7, "5 Al at 1.93–2.13 Å", 0.33]]}, "structures_in_PBEsol": {"about": "Of the main states. Atoms are given in Å from the guest, with z along the line, and at the core y normal to {111}. The crystal's nearest neighbours are 2.84 Å apart. An interstitial's clean site is the six nearest atoms of the clean cell. A Löwdin charge depends on its basis, and suits only a comparison of the two places.", "clean_core": {"atoms_unlike_the_crystal's_by_common_neighbour_analysis_in_4.92_ang_of_line": {"hcp": 7, "other": 8}}, "at_the_core": {"ang_from_the_core's_middle": 2.7, "side": "away from the extra half-plane (stretched)", "clean_site's_Voronoi_volume_percent_over_the_crystal's": 5.7, "nearest_atoms": "4 Al at 1.89–1.92 Å", "host_atoms_that_moved_over_0.3_bonds": 0, "Lowdin_charge_e": -0.91, "moment_added_to_the_cell_muB": 0.0, "atoms": ["N 0.00 0.00 0.00", "Al -0.01 -0.36 1.86", "Al -1.67 -0.37 -0.82", "Al 1.66 -0.37 -0.88", "Al -0.01 1.92 -0.09", "Al -0.23 -2.85 0.36", "Al 0.12 -0.37 -3.35", "Al 1.58 1.95 2.35", "Al -1.57 1.91 2.41", "Al -1.53 1.87 -2.59", "Al 1.56 1.92 -2.60", "Al 3.26 -0.29 1.50", "Al -3.18 -0.33 1.69", "Al 1.09 -2.76 -2.07", "Al -3.10 1.90 -0.13", "Al 3.06 1.97 -0.18", "Al 2.43 -2.71 0.45", "Al -1.57 -2.72 -2.15", "Al -2.89 -2.70 0.32", "Al 1.10 -2.74 2.84", "Al -1.57 -2.68 2.77"]}, "in_the_perfect_crystal": {"nearest_atoms": "4 Al at 1.87 Å", "host_atoms_that_moved_over_0.3_bonds": 0, "Lowdin_charge_e": -0.94, "moment_added_to_the_cell_muB": 0.0, "atoms": ["N 0.00 0.00 0.00", "Al -1.52 -0.63 -0.89", "Al 0.01 -0.62 1.76", "Al 0.01 1.87 0.00", "Al 1.53 -0.63 -0.88", "Al -2.87 -0.60 1.65", "Al -2.87 1.76 -0.01", "Al 0.00 -0.60 -3.31", "Al -1.42 1.76 2.49", "Al -1.44 1.76 -2.49", "Al 1.44 1.76 2.49", "Al 0.00 -2.93 -1.67", "Al -1.44 -2.93 0.83", "Al 1.45 1.76 -2.48", "Al 1.45 -2.93 0.83", "Al 2.88 -0.60 1.65", "Al 2.88 1.76 -0.01"]}}, "run_times": ["PBEsol relaxation of the host alone in the dipole's cell, with a search for lower electronic states, in our DFT code (744 atoms): 41 s on one H100.", "a search of a defect's sites and shapes, with the learned potential PET-MAD, 2 runs (288 to 744 atoms): 445 to 674 s each on 16 vCPUs (AMD EPYC).", "PBEsol relaxation of the defect in the dipole's cell, with a search for lower electronic states, in our DFT code, 3 runs (745 atoms): 44 to 49 s each on one H100.", "PBEsol relaxation of the defect in the dipole's cell, with a search for lower electronic states, in our DFT code (745 atoms): 43 s on one H200.", "PBEsol single point of the host alone in the dipole's cell, on a finer mesh, in our DFT code (744 atoms): 31 s on one H100.", "PBEsol single point of the defect in the dipole's cell, on a finer mesh, in our DFT code, 2 runs (745 atoms): 35 to 37 s each on one H100.", "r²SCAN single point of the defect in the dipole's cell, with a search for lower electronic states, in our DFT code (745 atoms): 52 s on one H100.", "r²SCAN single point of the host alone in the dipole's cell, with a search for lower electronic states, in our DFT code (744 atoms): 47 s on one H100.", "RPBE single point of the defect in the dipole's cell, with a search for lower electronic states, in our DFT code (745 atoms): 38 s on one H100.", "RPBE single point of the host alone in the dipole's cell, with a search for lower electronic states, in our DFT code (744 atoms): 30 s on one H200.", "PBEsol relaxation of the host alone in the perfect supercell, with a search for lower electronic states, in our DFT code (288 atoms): 209 s on 8 vCPUs (AMD EPYC).", "PBEsol relaxation of the defect in the perfect supercell, with a search for lower electronic states, in our DFT code (289 atoms): 372 s on 8 vCPUs (AMD EPYC).", "PBEsol single point of the host alone in the perfect supercell, on a finer mesh, in our DFT code (288 atoms): 161 s on 32 vCPUs (AMD EPYC).", "PBEsol single point of the defect in the perfect supercell, on a finer mesh, in our DFT code (289 atoms): 232 s on 32 vCPUs (Intel Xeon).", "r²SCAN single point of the defect in the perfect supercell, with a search for lower electronic states, in our DFT code (289 atoms): 467 s on 8 vCPUs (Intel Xeon).", "r²SCAN single point of the host alone in the perfect supercell, with a search for lower electronic states, in our DFT code (288 atoms): 309 s on 8 vCPUs (AMD EPYC).", "RPBE single point of the defect in the perfect supercell, with a search for lower electronic states, in our DFT code (289 atoms): 318 s on 8 vCPUs (AMD EPYC).", "RPBE single point of the host alone in the perfect supercell, with a search for lower electronic states, in our DFT code (288 atoms): 231 s on 8 vCPUs (AMD EPYC)."]}